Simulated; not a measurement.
{"series": "Adsorption of the hydrides of C, N, O and F on Si(111), with one Cl on each top Si atom", "what_changes": "the element", "about": "These values are gathered from the members' own records, and the series may have further members that aren't given here. A pair of members is compared in the methods that have both. The methods disagree on it if two put it in opposite orders, each by more than any stated margin, and it's otherwise too close to tell if one is within that margin. Signs are counted likewise. A percentage is null where the mean size is within the margin. Agreement between methods doesn't show that they're right.", "quantities": [{"quantity": "adsorption energy, in eV", "methods_and_checks": ["Plane-wave PAW DFT, with one adsorbate in a periodic slab's cell. A learned potential proposed the poses, r²SCAN+rVV10 relaxed the best, and the other functionals took its lowest structure, which they relaxed again on metals and left as it was elsewhere, so another form may be lower in them. Each value is for the lowest structure found in which the adsorbate stays whole, counted from the clean slab and the free adsorbate, and is negative for binding. A member that reacted in every start, or in effect in its lowest structure, is missing. Reactions weren't searched for and no barrier was calculated, so a member with no remark on a lower product may be only metastable too. Members can also differ in their cell, as each one's coverage shows, and unlike surfaces in their slab's thickness and in how fully they're ended."], "members": [{"member": "CH4", "note": "0.9 per nm²; no bond to the surface; its class is unchecked against measurements", "r²SCAN+rVV10": -0.1, "rev-vdW-DF2": -0.1, "RPBE-D3": -0.11, "HSE06-D3": -0.11, "ωB97M-V": -0.11}, {"member": "NH3", "note": "0.9 per nm²; no bond to the surface; its class is unchecked against measurements", "r²SCAN+rVV10": -0.13, "rev-vdW-DF2": -0.12, "RPBE-D3": -0.13, "HSE06-D3": -0.13, "ωB97M-V": -0.13}, {"member": "H2O", "note": "0.9 per nm²; no bond to the surface; its class is unchecked against measurements", "r²SCAN+rVV10": -0.14, "rev-vdW-DF2": -0.12, "RPBE-D3": -0.13, "HSE06-D3": -0.12, "ωB97M-V": -0.13}, {"member": "HF", "note": "0.9 per nm²; no bond to the surface; its class is unchecked against measurements", "r²SCAN+rVV10": -0.17, "rev-vdW-DF2": -0.13, "RPBE-D3": -0.14, "HSE06-D3": -0.13, "ωB97M-V": -0.14}], "agreement": {"margin": 0.05, "all methods": {"on_each_member's_sign": {"agree": 4, "disagree": 0}, "on_each_pair's_order": {"agree": 0, "disagree": 0, "too_close_to_tell": 6}}, "rev-vdW-DF2 against r²SCAN+rVV10": {"on_each_member's_sign": {"agree": 4, "disagree": 0}, "on_each_pair's_order": {"agree": 0, "disagree": 0, "too_close_to_tell": 6}, "mean_difference": 0.0175, "mean_absolute_difference_as_percent_of_the_mean_size": 13.0, "mean_absolute_difference_in_changes_between_members_as_percent_of_their_mean_size": null}, "RPBE-D3 against r²SCAN+rVV10": {"on_each_member's_sign": {"agree": 4, "disagree": 0}, "on_each_pair's_order": {"agree": 0, "disagree": 0, "too_close_to_tell": 6}, "mean_difference": 0.0075, "mean_absolute_difference_as_percent_of_the_mean_size": 9.3, "mean_absolute_difference_in_changes_between_members_as_percent_of_their_mean_size": null}, "HSE06-D3 against r²SCAN+rVV10": {"on_each_member's_sign": {"agree": 4, "disagree": 0}, "on_each_pair's_order": {"agree": 0, "disagree": 0, "too_close_to_tell": 6}, "mean_difference": 0.0125, "mean_absolute_difference_as_percent_of_the_mean_size": 13.0, "mean_absolute_difference_in_changes_between_members_as_percent_of_their_mean_size": null}, "ωB97M-V against r²SCAN+rVV10": {"on_each_member's_sign": {"agree": 4, "disagree": 0}, "on_each_pair's_order": {"agree": 0, "disagree": 0, "too_close_to_tell": 6}, "mean_difference": 0.0075, "mean_absolute_difference_as_percent_of_the_mean_size": 9.3, "mean_absolute_difference_in_changes_between_members_as_percent_of_their_mean_size": null}}}]}